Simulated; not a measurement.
{"subject": "Segregation of Mo to the Σ5 (210)[001] symmetric tilt boundary of Ir (fcc)", "series": ["Guests at the Σ5 (210)[001] symmetric tilt boundary of Ir (fcc), in which the guest changes", "Mo at the grain boundaries of Ir (fcc), in which the boundary changes", "Mo at the Σ5 (210)[001] symmetric tilt boundary of fcc metals, in which the host changes"], "method": "Plane-wave PAW r²SCAN, at a cutoff of 570 eV, with no spin–orbit coupling, zero-point energy or entropy. The periodic cell has 150 sites and one guest for every 0.83 nm² of the boundary, 8.6 Å from its images. Its size is fixed, and its second boundary, whose atoms are held, is 13.3 Å away. The learned potential PET-MAD proposed forms at the boundary from 24 starts. r²SCAN relaxed 8 of those forms, mostly the likeliest to be lowest. The perfect crystal, in a cell of 108 sites, was searched likewise. The starts had the guest both on sites and in holes, and an atom that it replaces goes to the perfect crystal. The boundary has more symmetry than the whole cell, so some of the forms that were relaxed may be near copies. Only the lowest of any that match is listed. A guest beside a vacancy wasn't tried, and a large one may lie lower there. Relaxations ran to 0.015 eV/Å, looser than the program's default, on 5 k-points with a Gaussian smearing of 0.25 eV. Each energy is a single point on 25 k-points, at a smearing of 0.15 eV, with a search for lower electronic states, extrapolated to no smearing. In those the program solves a few k-points and interpolates to the rest, which isn't its default, and the search's trials take a coarser mesh. The other cells' meshes are about as dense. The other methods are such single points on r²SCAN's lowest structures, scaled to their own volume of Ir: PBEsol (330 eV, lengths × 0.9959) and RPBE (330 eV, lengths × 1.011). Neighbours are an element's atoms up to 1.25 times as far as its nearest. A segregation energy is a form's energy less that of the guest's lowest form in the perfect crystal, so a negative one means that the boundary binds it. Whether the guest would dissolve or precipitate isn't tested.", "known_errors": "In our tests on 14 cases in metals, twice the area moved the lowest segregation energy by 0.04 eV on average (6% of the mean size, and at most 0.20 eV), and the change in the work of separation by 0.05 eV on average (5% of the mean size, and at most 0.39 eV). Harder searches on other potentials found a form over 0.05 eV lower, in the bulk or at the boundary, in none of 40 random cases, and on the faces in 1 of 40.", "lab_check": "This sort missed its lab check, of segregation energies in metals. Differences between guests' enthalpies in one metal were off by 0.43 eV, or 139% of their measured size. The median of three of our higher-energy boundaries stood for a polycrystal. Ours is the lowest site's energy at 0 K, while a measurement is made hot, and averages over many sites.", "clean_boundary": {"method": "r²SCAN", "crystal": "fcc", "sigma": 5, "disorientation_deg": 36.87, "energy_J_m2": 1.634, "excess_volume_A": 0.4, "work_of_separation_J_m2": 5.07, "roomiest_hole_radius_A": 2.25, "roomiest_hole_radius_in_the_bulk_A": 1.92, "repeat_in_coincidence_cells": 1, "found_by": "A search of 5,099 trials on interatomic potentials, ranked by the learned PET-MAD, varied the grains' slide, the boundary's number of atoms and its repeat, at the crystal's composition. r²SCAN relaxed the lowest candidates, and this is the lowest of those that ended soundly, or the simplest that ties with it."}, "in_the_perfect_crystal": [{"form": "in place of Ir", "r²SCAN": {"site_without_the_guest": {"neighbours": "12 Ir at a mean 2.72 Å", "Voronoi_volume_A3": 14.2}, "guest_to_neighbours_A": {"Ir": [2.7, 2.7, 2.7, 2.7, 2.7, 2.7, 2.7, 2.7, 2.7, 2.7, 2.7, 2.7]}, "guest_Voronoi_volume_A3": 14.0, "largest_move_of_the_host_A": 0.03, "guest_Bader_charge_e": 1.23}}], "at_the_boundary": [{"form": "in place of Ir, 2.8 Å from the plane", "r²SCAN": {"site_without_the_guest": {"neighbours": "12 Ir at a mean 2.73 Å", "Voronoi_volume_A3": 14.3}, "guest_to_neighbours_A": {"Ir": [2.59, 2.59, 2.69, 2.69, 2.71, 2.72, 2.75, 2.75, 2.75, 2.75, 2.78, 2.84]}, "guest_Voronoi_volume_A3": 14.1, "largest_move_of_the_host_A": 0.04, "guest_Bader_charge_e": 1.23, "segregation_energy_eV": -0.09}}, {"form": "in place of Ir, 3.6 Å from the plane (the tightest site)", "r²SCAN": {"site_without_the_guest": {"neighbours": "12 Ir at a mean 2.72 Å", "Voronoi_volume_A3": 14.2}, "guest_to_neighbours_A": {"Ir": [2.63, 2.68, 2.68, 2.68, 2.7, 2.7, 2.71, 2.72, 2.72, 2.72, 2.74, 2.74]}, "guest_Voronoi_volume_A3": 14.0, "largest_move_of_the_host_A": 0.05, "guest_Bader_charge_e": 1.22, "segregation_energy_eV": 0.13}}, {"form": "in place of Ir, 1.8 Å from the plane", "r²SCAN": {"site_without_the_guest": {"neighbours": "11 Ir at a mean 2.74 Å", "Voronoi_volume_A3": 15.5}, "guest_to_neighbours_A": {"Ir": [2.62, 2.67, 2.67, 2.73, 2.73, 2.73, 2.74, 2.77, 2.77, 2.78, 2.78]}, "guest_Voronoi_volume_A3": 15.4, "largest_move_of_the_host_A": 0.06, "guest_Bader_charge_e": 1.22, "segregation_energy_eV": 0.14}}, {"form": "in place of Ir, 1.2 Å from the plane", "r²SCAN": {"site_without_the_guest": {"neighbours": "10 Ir at a mean 2.69 Å", "Voronoi_volume_A3": 15.0}, "guest_to_neighbours_A": {"Ir": [2.39, 2.58, 2.58, 2.62, 2.64, 2.67, 2.67, 2.82, 2.89, 2.89]}, "guest_Voronoi_volume_A3": 14.8, "largest_move_of_the_host_A": 0.06, "guest_Bader_charge_e": 1.22, "segregation_energy_eV": 0.16}}, {"form": "in place of Ir, on the plane (the roomiest site)", "r²SCAN": {"site_without_the_guest": {"neighbours": "12 Ir at a mean 2.85 Å", "Voronoi_volume_A3": 16.9}, "guest_to_neighbours_A": {"Ir": [2.77, 2.77, 2.77, 2.78, 2.8, 2.81, 2.87, 2.87, 2.87, 2.88, 2.89, 2.89]}, "guest_Voronoi_volume_A3": 16.6, "largest_move_of_the_host_A": 0.06, "guest_Bader_charge_e": 1.17, "segregation_energy_eV": 0.26}}], "lowest_form": {"segregation_energy_eV": {"r²SCAN": -0.09, "PBEsol": -0.09, "RPBE": -0.08}, "agreement": "The methods agree on the sign. In r²SCAN, PBEsol and RPBE the boundary binds the guest. They span 0.01 eV, or 11% of the largest."}, "cohesion": {"method": "The cell is parted at the weakest cut that was found for the clean boundary (others may be as weak) by 13 Å of vacuum, with a dipole correction, and relaxed. The change in the work of separation is the guest's energy on the faces less that in its lowest form at the boundary (Rice and Wang's measure), so a positive one strengthens it and a negative one embrittles it. This is ideal brittle parting, with no plasticity, and it matters only as far as the guest gathers there. r²SCAN relaxed 3 of the potential's forms on the faces. Some places that would also draw an added Ir atom out of the perfect crystal aren't counted for an added guest.", "lab_check": "This sort passed its lab check, of the sign of a guest's effect on cohesion in metals. Most of those measurements are loose, and the size of the change is unchecked.", "doubts": ["Some of these results are doubtful; see the notes after them."], "with_the_guest_in_its_lowest_form_on_or_just_under_either_face": {"form": "in place of Ir, 2.4 Å beneath the outermost plane of a face", "r²SCAN": {"site_without_the_guest": {"neighbours": "12 Ir at a mean 2.71 Å", "Voronoi_volume_A3": 14.0}, "guest_to_neighbours_A": {"Ir": [2.53, 2.66, 2.66, 2.66, 2.71, 2.71, 2.73, 2.74, 2.74, 2.74, 2.74, 2.77]}, "guest_Voronoi_volume_A3": 13.9, "largest_move_of_the_host_A": 0.04, "guest_Bader_charge_e": 1.27, "change_in_work_function_eV": 0.0, "segregation_energy_eV": -0.19}, "change_in_work_of_separation_eV_per_guest": {"r²SCAN": -0.1, "PBEsol": -0.09, "RPBE": -0.1}, "at_this_coverage": {"r²SCAN": {"J_m2": -0.02, "percent_of_the_clean_work": -0.4}}, "agreement": "The methods agree on the sign. In r²SCAN, PBEsol and RPBE it lowers the work of separation of the boundary. They span 0.01 eV, or 10% of the largest."}, "with_the_guest_left_where_that_cut_finds_it": "the same form", "notes_on_the_results": {"doubts": ["So its faces are metastable, and the value of a guest that disturbs them is unsure by up to about 0.5 eV."]}}, "structure": {"about": "The lowest form at the boundary, relaxed in r²SCAN, in Å, from the guest outwards. The boundary is normal to z.", "cell": [[9.612, 4.299, 0.0], [0.0, 8.598, 0.0], [0.0, 0.0, 26.601]], "atoms": "Mo 0.00 0.00 0.00; Ir -1.94 0.84 -1.50; Ir 1.94 0.84 -1.50; Ir -1.92 -1.70 -0.81; Ir 1.92 -1.70 -0.81; Ir 0.00 -2.53 0.97; Ir 0.00 2.59 -0.83; Ir 1.91 -0.85 1.78; Ir -1.91 -0.85 1.78; Ir -1.90 1.74 0.97; Ir 1.90 1.74 0.97; Ir 0.00 0.86 2.64; Ir 0.00 -0.89 -2.69; Ir 0.00 -3.44 -1.50; Ir -3.83 0.00 0.09; Ir 3.84 0.00 0.09; Ir 0.00 3.43 1.79; Ir 0.00 -1.71 3.56; Ir 1.92 0.86 -3.91; Ir -1.92 0.86 -3.91; Ir -1.92 -4.29 0.08; Ir 3.85 2.59 -0.81; Ir -3.84 -2.55 0.97; Ir 1.92 4.31 0.08; Ir 3.84 -2.55 0.97; Ir -1.92 -3.43 2.66; Ir 1.92 -3.43 2.66; Ir -1.93 3.40 -2.69; Ir 1.93 3.40 -2.69; Ir -1.92 0.00 4.34; Ir 1.92 0.00 4.34; Ir -3.84 0.87 2.66; Ir 3.84 0.87 2.66; Ir -3.84 -0.91 -2.68; Ir 3.84 -0.90 -2.68; Ir 1.92 2.58 3.56; Ir -1.92 2.58 3.56; Ir 0.00 -3.44 -3.90; Ir 1.92 -1.69 -4.56; Ir -1.93 -1.69 -4.56; Ir 0.00 2.61 -4.57; Ir -3.87 -3.49 -1.49; Ir 0.00 0.03 -5.48; Ir 3.86 3.46 1.79; Ir -3.86 -1.72 3.57; Ir 3.86 -1.72 3.57; Ir 0.00 1.72 5.27; Ir 0.00 4.29 4.34; Ir -1.92 -2.58 5.24; Ir 1.92 -2.58 5.24; Ir 0.00 -0.86 6.12; Ir -3.84 -3.43 -3.90; Ir 3.84 2.61 -4.56; Ir 3.87 5.11 -1.49; Ir -3.86 -5.14 1.79; Ir 3.85 0.03 -5.47; Ir -3.85 0.03 -5.47; Ir 3.84 1.71 5.24; Ir -3.84 1.71 5.24; Ir 0.00 -2.52 -6.37; Ir 1.92 1.78 -6.38; Ir -1.92 1.78 -6.38; Ir -3.85 -6.01 -0.81; Ir -1.92 -4.27 -5.47; Ir 3.85 4.30 4.35; Ir -3.84 -4.30 4.35; Ir 1.92 4.33 -5.47; Ir -1.93 0.84 6.93; Ir 1.93 0.84 6.93; Ir -1.92 3.44 6.12; Ir 1.92 3.44 6.12; Ir -3.84 -0.86 6.12; Ir 3.85 -0.86 6.12; Ir -1.92 -0.82 -7.18; Ir 1.92 -0.82 -7.18; Ir 3.84 5.17 -3.90; Ir 0.00 -3.46 6.93; Ir 3.85 -2.52 -6.37; Ir -3.85 -2.52 -6.37; Ir 0.00 3.48 -7.18; Ir 0.00 0.90 -8.05; Ir 1.92 -1.72 7.82; Ir -1.92 -1.72 7.82; Ir 0.00 2.58 7.82; Ir -3.84 -5.99 -4.56; Ir -3.84 -3.46 6.93; Ir 0.00 0.00 8.74; Ir 3.84 3.48 -7.18; Ir -1.92 -3.40 -8.05; Ir 1.92 -3.40 -8.05; Ir 3.85 0.90 -8.05; Ir -3.85 0.90 -8.05; Ir 3.84 2.58 7.83; Ir 0.00 -1.68 -8.96; Ir 3.85 5.14 6.93; Ir -1.92 2.62 -8.96; Ir 1.92 2.62 -8.96; Ir 3.84 0.00 8.74; Ir -3.85 0.00 8.74; Ir -3.85 -5.12 -7.18; Ir 0.00 -2.54 9.40; Ir 1.92 1.76 9.40; Ir -1.92 1.76 9.40; Ir 3.84 -1.68 -8.96; Ir -3.85 -1.68 -8.96; Ir -1.92 -4.29 8.74; Ir 1.92 0.03 -9.74; Ir -1.92 0.03 -9.74; Ir 1.92 4.30 8.74; Ir 3.84 -2.54 9.40; Ir -3.85 -2.54 9.40; Ir -3.84 -6.01 7.83; Ir 0.00 -4.27 -9.74; Ir 0.00 1.74 -10.64; Ir 1.92 -0.78 10.61; Ir -1.92 -0.78 10.61; Ir 1.92 -2.56 -10.64; Ir -1.92 -2.56 -10.64; Ir 0.00 3.51 10.61; Ir -3.84 -4.27 -9.74; Ir 3.84 4.33 -9.74; Ir 3.84 1.74 -10.64; Ir -3.85 1.74 -10.64; Ir 0.00 -0.83 -11.51; Ir 3.84 3.51 10.61; Ir 0.00 -2.51 11.81; Ir 1.92 1.79 11.81; Ir -1.92 1.79 11.81; Ir 3.84 -0.83 -11.51; Ir -3.85 -0.83 -11.51; Ir 1.92 3.47 -11.51; Ir -3.85 -5.08 10.61; Ir 0.00 0.02 12.47; Ir 1.92 0.87 -12.32; Ir -1.92 0.87 -12.32; Ir 3.84 -2.51 11.81; Ir -3.85 -2.51 11.81; Ir -1.92 -5.13 -11.51; Ir 0.00 -3.43 -12.32; Ir 3.84 0.03 12.47; Ir -3.85 0.03 12.47; Ir -1.92 -4.27 12.47; Ir 1.92 4.32 12.47; Ir -3.85 -3.43 -12.32; Ir 1.92 -1.69 -13.22; Ir -1.92 -1.69 -13.22; Ir 0.00 2.61 -13.22; Ir 3.85 5.17 -12.32; Ir 3.84 2.61 -13.22; Ir -3.85 -5.99 -13.22"}, "run_times": ["relaxations with the learned potential PET-MAD, which propose the guest's sites, 3 runs (108 to 150 atoms): 85 to 249 s each on 16 vCPUs (AMD EPYC).", "r²SCAN relaxation, 4 runs (108 to 109 atoms): 135 to 540 s each on 8 vCPUs (AMD EPYC, Intel Xeon).", "r²SCAN single point, with a search for lower electronic states, in the DFT code, 3 runs (108 to 150 atoms): 302 to 1,207 s each on 16 vCPUs (AMD EPYC).", "PBEsol stresses of the perfect crystal, for its lattice, in the DFT code (1 atoms): 5 s on 16 vCPUs (AMD EPYC).", "PBEsol single point, with a search for lower electronic states, in the DFT code, 2 runs (108 atoms): 139 to 237 s each on 8 vCPUs (AMD EPYC).", "RPBE stresses of the perfect crystal, for its lattice, in the DFT code (1 atoms): 5 s on 16 vCPUs (AMD EPYC).", "RPBE single point, with a search for lower electronic states, in the DFT code, 2 runs (108 atoms): 145 to 235 s each on 8 vCPUs (AMD EPYC).", "r²SCAN relaxation, 8 runs (150 atoms): 14 to 29 s each on one H200.", "r²SCAN relaxation, 3 runs (150 atoms): 13 to 17 s each on one H100.", "r²SCAN single point, with a search for lower electronic states, in the DFT code, 6 runs (150 atoms): 68 to 75 s each on one H200.", "r²SCAN single point, with a search for lower electronic states, in the DFT code, 3 runs (150 atoms): 70 to 137 s each on one H100.", "PBEsol single point, with a search for lower electronic states, in the DFT code, 3 runs (150 atoms): 548 to 749 s each on 16 vCPUs (AMD EPYC).", "RPBE single point, with a search for lower electronic states, in the DFT code, 3 runs (150 atoms): 440 to 690 s each on 16 vCPUs (AMD EPYC, Intel Xeon).", "r²SCAN relaxation, 4 runs (150 atoms): 446 to 649 s each on 16 vCPUs (AMD EPYC, Intel Xeon).", "PBEsol single point, with a search for lower electronic states, in the DFT code (150 atoms): 37 s on one H100.", "RPBE single point, with a search for lower electronic states, in the DFT code (150 atoms): 84 s on one H200."]}